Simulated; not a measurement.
{"property": "local vibrational modes of a defect", "host": "monoclinic HfO₂", "formula": "HfO2", "defect": "an interstitial F paired with an interstitial H", "symbol": "F_i–H_i", "charge": "+1", "space_group_of_the_host": "P2_1/c", "series": ["Local modes of an interstitial H paired with another defect, in monoclinic HfO₂", "Local modes of F_i–H_i in monoclinic HfO₂, by charge", "Local modes of F_i–H_i(+1) across hosts"], "method": "Every value is calculated by DFT, and not measured, in the plane-wave PAW program VASP 6.6.1, and is in the meta-GGA r²SCAN unless it's under another method's name. The cell has 96 sites, on the lattice of r²SCAN in our DFT code, with one mean-value k-point, a cutoff of 500 eV and the PAW files F_GW_new, H_GW, Hf_sv_GW and O_GW_new. Its charge has a uniform background, and its forces no correction for that. Each run began with a rough one in PBEsol, from neutral atoms, whose mismatch in charge can set off a BRMIX warning there. The form and spin that it starts from were the lowest at this charge in HSE06, in a search of many sites, shapes and spins in our DFT code, on an earlier build, in which this charge is stable for some Fermi levels. That leaves out states whose carrier spreads into the host's bands. Such a search misses a lower form in about 4% of cases. r²SCAN relaxed that start, and moved each light atom (H#1 and F#2) by ±0.02 Å along three axes. The other force constants began as the perfect supercell's in r²SCAN, with guessed springs for new bonds. Those that a local mode needs were then calculated, by further moves along it, until at least 95% of it lay along calculated moves. That analysis is by our own code. To compare methods, the screened hybrid HSE06 and the GGAs PBEsol and RPBE were each set to relax the defect in that cell, and to move it there along the highest of those modes, up to three (only the highest of a degenerate set), allowing for a small change in their shape. All keep that one lattice. Each method's own would change its values. A stretch's anharmonic levels solve Schrödinger's equation on r²SCAN's curve along that mode alone. That leaves out its coupling to bends, rotation and the neighbours' own motion, which matters most for H between two atoms or in a strong hydrogen bond. There is no dispersion term, spin–orbit coupling, temperature or zero-point expansion of the lattice.", "lab_check": "For modes of H, r²SCAN passed a check against 43 measured lines, mostly stretches, in Si, Ge, III–V and II–VI compounds and oxides. Taking the anharmonic fundamental where one is given, it was 3.3% off on average and 12% at worst, and its changes between defects in one host were 15% off, with the right sign in all 61 that were over 3%. Ten of those stretches have only a harmonic value, which was 5% too high on average. With the same anharmonic shifts, HSE06 was about 4% off (mostly too high), PBEsol 6% (mostly too low) and RPBE 3%. For modes of heavier atoms, r²SCAN passed a check against 45 measured lines in semiconductors, with none in an oxide. It found no mode for one. Its harmonic values of the rest were 2.0% off on average and 9% at worst, and its changes between defects in one host were 8% off, with the right sign in 269 of the 270 that were over 3%. HSE06 was about 2% off, and PBEsol and RPBE 3 to 4% too low. Over both H and heavier atoms, 45 isotope shifts were 4.6% off. Most of the measured lines were read in abstracts, reviews and tables, and no mode in a gap of the host's bands was among them.", "known_error": "In 95 defects in oxides, nitrides and other crystals with wide gaps, a cell of about twice this size changed local modes by 0.5% on average and 2.6% at most, but for one that relaxed otherwise. A 2×2×2 k-mesh changed those of about 120 defects by 0.2% on average and 3% at most. Harder PAW files at 950 eV changed 115 defects' modes by 0.5% on average and 7% at most. Moving every atom changed three defects' by at most 0.2%. A mode near a band's edge can count as local in one cell and not in another, and one can be missed if it's weakly localised, above all in a gap, or if it lies mostly on a displaced neighbour. Under 1,000 cm⁻¹ HSE06's values, which come from its forces, are now and then rough. ", "definitions": "A local mode here lies outside the perfect crystal's phonon bands (over 1% above their top, or in a gap and 2.5% clear of them), and has at least 30% of its kinetic energy on the light atoms and their neighbours. The defect's other atoms may have modes of their own, which are given apart, and only where they were calculated and lie over 2% above the bands. The point group is that of the atoms within about 3 Å of the defect, to 0.05 Å. Modes that it makes degenerate are given as one, at their mean, since the cell's shape and its k-points can split them, and can lower the point group too. Wavenumbers are harmonic unless they're called anharmonic, and are for each element's commonest isotope. Whether a mode shows in infrared absorption or Raman scattering isn't calculated. A light atom's force constants and own wavenumbers are with every other atom held, along its three principal axes, and aren't lines of a spectrum. Its quartiles are those of the wavenumbers among which its kinetic energy along that axis is shared once all atoms move. Inside the host's bands these are rough, since they rest mostly on the perfect crystal's force constants, and are no sharp lines. A small v is a vacancy.", "structure_in_r²SCAN": {"shape": "One H lies between the sites, with 1 O at 0.97 Å. One F lies between the sites, with 6 O at 2.14 to 2.62 Å and 3 Hf at 2.23 to 2.45 Å. Those two atoms are 3.24 Å apart.", "point_group": "C1", "atoms_Å": {"H#1": "0.000 0.000 0.000", "F#2": "0.504 -2.413 -2.101", "O#3": "0.290 -0.772 -0.516", "O#4": "1.169 -1.534 -3.939", "Hf#5": "-0.283 -0.426 -2.734", "Hf#6": "-0.700 -2.684 -0.168", "Hf#7": "2.334 0.026 -0.553", "Hf#8": "2.592 -3.048 -3.210", "O#9": "1.526 -4.663 -2.539", "O#10": "-1.853 -1.561 -1.760", "O#11": "-1.385 -4.130 -1.568", "O#12": "1.045 -3.684 0.124", "O#13": "1.046 1.519 0.141", "O#14": "1.387 -1.187 -6.119"}, "largest_force_left_eV/Å": 0.007}, "electrons_in_r²SCAN": {"net_spin_μB": 1, "moments_in_the_atoms'_spheres_μB": {"F#2": 0.08, "O#4": 0.58, "O#14": 0.24}, "least_gap_within_one_spin_at_the_k_point_eV": 1.28, "energies_of_other_net_spins_above_it_unrelaxed_eV": {"3 μB": 4.8}}, "top_of_the_host's_phonon_bands_in_r²SCAN": "820 cm⁻¹, from the force constants of a perfect cell of 144 sites. Those lack the long-range field of the longest longitudinal optical waves, which may lie higher, or in a gap. Without that field a gap among the optical bands can also close, and a mode in it then isn't listed.", "local_modes": [{"r²SCAN_wavenumber_cm⁻¹": 3561, "degeneracy": 1, "lies": "334% above the host's phonon bands", "motion": "It mainly stretches O#3–H#1.", "shares_of_its_kinetic_energy": {"H#1": 0.94, "O#3": 0.06}, "moves_for_a_longest_of_1": {"H#1": "-0.34 0.77 0.54", "O#3": "0.02 -0.05 -0.03"}, "changes_of_bonds_with_those_moves": {"H#1–O#3": 1.06, "H#1–Hf#7": 0.44}, "isotopes_in_r²SCAN": [{"change": "D in place of H at H#1", "wavenumber_cm⁻¹": 2590, "shift_cm⁻¹": -971.3, "ratio_of_H's_to_D's": 1.375}, {"change": "¹⁸O in place of ¹⁶O at O#3", "wavenumber_cm⁻¹": 3550, "shift_cm⁻¹": -11.1}], "anharmonic_in_r²SCAN": {"fundamental_cm⁻¹": 3364, "change_from_the_harmonic_%": -5.6, "first_overtone_cm⁻¹": 6519, "fundamental_with_D_cm⁻¹": 2487, "ratio_of_H's_to_D's": 1.353, "change_in_O#3–H#1_in_Å_and_energy_in_eV": ["-0.254 2.923", "-0.127 0.496", "0.000 0.000", "0.127 0.265", "0.254 0.798", "0.381 1.368", "0.508 1.879"], "notes": ["Of the terms that are left out, the neighbours' giving way to its mean pull would by itself lower it by roughly 2%."]}, "by_method_cm⁻¹": {"r²SCAN": 3561, "HSE06": 3623, "PBEsol": 3318, "RPBE": 3488}, "methods'_range_as_%_of_their_mean": 8.7}, {"r²SCAN_wavenumber_cm⁻¹": 915, "degeneracy": 1, "lies": "12% above the host's phonon bands", "motion": "H#1 moves across its bond to O#3: a bend, or wag.", "shares_of_its_kinetic_energy": {"H#1": 0.83, "O#3": 0.1}, "moves_for_a_longest_of_1": {"H#1": "-0.63 -0.59 0.51", "O#3": "0.04 0.07 -0.02"}, "changes_of_bonds_with_those_moves": {"H#1–Hf#7": 0.74}, "isotopes_in_r²SCAN": [{"change": "D in place of H at H#1", "no_value": "It then mixes with other modes, or no longer counts as local."}, {"change": "¹⁸O in place of ¹⁶O at O#3", "wavenumber_cm⁻¹": 911, "shift_cm⁻¹": -4.7}], "by_method_cm⁻¹": {"r²SCAN": 915, "HSE06": 944, "PBEsol": 895, "RPBE": 888}, "methods'_range_as_%_of_their_mean": 6.2}, {"r²SCAN_wavenumber_cm⁻¹": 840, "degeneracy": 1, "lies": "2% above the host's phonon bands, but so near them that the longest longitudinal optical waves, which the cell lacks, may reach it", "motion": "H#1 moves across its bond to O#3: a bend, or wag.", "shares_of_its_kinetic_energy": {"H#1": 0.83, "O#3": 0.05}, "moves_for_a_longest_of_1": {"H#1": "-0.70 0.17 -0.69", "O#3": "0.04 -0.01 0.05"}, "changes_of_bonds_with_those_moves": {"H#1–Hf#7": 0.53}, "isotopes_in_r²SCAN": [{"change": "D in place of H at H#1", "no_value": "It then mixes with other modes, or no longer counts as local."}, {"change": "¹⁸O in place of ¹⁶O at O#3", "wavenumber_cm⁻¹": 838, "shift_cm⁻¹": -2.4}], "by_method_cm⁻¹": {"r²SCAN": 840, "HSE06": 874, "PBEsol": 832, "RPBE": 808}, "methods'_range_as_%_of_their_mean": 7.9}], "light_atoms_in_r²SCAN": [{"atom": "H#1", "neighbours_Å": {"O#3": 0.973, "Hf#7": 2.399}, "angle_between_them_°": 66, "nearest_N_O_or_F_that_it_faces": "O#13, at 1.85 Å from it and 2.50 Å from O#3, with an angle of 122° at the H", "principal_axes": [{"axis": "-0.34 0.77 0.54", "force_constant_eV/Å²": 44.4, "own_wavenumber_cm⁻¹": 3461, "quartiles_cm⁻¹": [3560, 3560, 3560]}, {"axis": "-0.63 -0.61 0.48", "force_constant_eV/Å²": 2.79, "own_wavenumber_cm⁻¹": 868, "quartiles_cm⁻¹": [920, 920, 920]}, {"axis": "0.70 -0.18 0.69", "force_constant_eV/Å²": 2.41, "own_wavenumber_cm⁻¹": 806, "quartiles_cm⁻¹": [840, 840, 840]}], "harmonic_zero_point_energy_saved_by_D_meV": 91}, {"atom": "F#2", "neighbours_Å": {"O#4": 2.143, "Hf#5": 2.228, "O#3": 2.292, "Hf#6": 2.293, "Hf#8": 2.448, "O#9": 2.51, "O#10": 2.53, "O#11": 2.608, "O#12": 2.619}, "principal_axes": [{"axis": "0.31 -0.94 -0.14", "force_constant_eV/Å²": 10.7, "own_wavenumber_cm⁻¹": 392, "quartiles_cm⁻¹": [260, 370, 460]}, {"axis": "-0.35 -0.25 0.90", "force_constant_eV/Å²": 9.94, "own_wavenumber_cm⁻¹": 377, "quartiles_cm⁻¹": [230, 350, 460]}, {"axis": "0.88 0.23 0.41", "force_constant_eV/Å²": 3.85, "own_wavenumber_cm⁻¹": 235, "quartiles_cm⁻¹": [160, 190, 220]}]}], "bonds_by_method_Å": {"H#1–O#3": {"r²SCAN": 0.973, "HSE06": 0.969, "PBEsol": 0.993, "RPBE": 0.978}, "H#1···O#13": {"r²SCAN": 1.85, "HSE06": 1.829, "PBEsol": 1.784, "RPBE": 1.868}, "F#2–O#4": {"r²SCAN": 2.143, "HSE06": 2.112, "PBEsol": 2.172, "RPBE": 2.186}}, "host_crystal": {"primitive_cell_Å": ["5.1136 0.0000 -0.0068", "0.0000 5.1816 0.0000", "-0.8647 0.0000 5.2237"], "supercell_matrices": {"96 sites": [[0, 0, -2], [2, 0, 1], [-1, -2, 0]]}}, "run_times": ["r²SCAN relaxation, force constants and local modes, in VASP, in the small cell (98 atoms): 5,197 s on 32 vCPUs (AMD EPYC).", "HSE06 relaxation and displacements, in VASP, in the small cell (98 atoms): 10,735 s on 32 vCPUs (Intel Xeon).", "PBEsol relaxation and displacements, in VASP, in the small cell (98 atoms): 911 s on 32 vCPUs (Intel Xeon).", "RPBE relaxation and displacements, in VASP, in the small cell (98 atoms): 2,086 s on 32 vCPUs (AMD EPYC).", "r²SCAN single point at another spin, in VASP, in the small cell (98 atoms): 282 s on 32 vCPUs (AMD EPYC)."]}